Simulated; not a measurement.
{"material": "Fm-3m Fe₃Si(110) on P-42m AgIn₅Se₈(001)", "family": "metals on semiconductors and insulators", "design": {"substrate": "AgIn5Se8", "film": "Fe3Si", "fit": 1}, "method": "One abrupt interface between two stoichiometric slabs in vacuum, at 0 K, with the film strained to the substrate. Indices are on the axes of each space group's standard setting. Each crystal was relaxed beforehand in r²SCAN+rVV10 in VASP. The learned potential PET-MAD ranked its faces and endings, and with D3 chose the arrangement, and but for magnetic metals and some other magnets set the film's thinning and inner displacements and each slab's far face, which DFT holds as they are. r²SCAN+rVV10 in our DFT code (PAW, 480 eV, dipole correction) relaxed up to 6 Å on each side of the interface, and the same atoms of each slab alone, for up to three pairs of endings. The values are those of the pair with the highest work of separation less the cost of its two cuts, which is the potential's less what the bare slabs gain in DFT. Band edges are those of the unstrained bulk crystals in HSE06, plus any spin–orbit shift from r²SCAN in VASP, lined up by the atoms' potentials in each slab's middle, and followed to the interface along any field there.", "check_against_measurements": {"summary": "The barriers were compared with published measurements on 249 pairs, whatever face was measured and with a pair's two barriers related by its measured gap, and were 0.45 eV off for electrons and 0.53 for holes (root mean square), with the largest misses on wide gaps. Their differences between two substrates under one metal beat predicting none, though for electrons only narrowly without the gaps of over 5 eV, but those between two metals on one substrate didn't: they were 0.44 eV off against 0.38, though 70% of those measured at 0.2 eV or more had the right sign. The works were compared with those of 62 pairs, mostly from liquid drops on ceramics or glass and then raised by 28% (the median by which the solid metals' calculated surface energies exceed their liquids' measured surface tensions), and were 0.76 J/m² too high on average, most of all on nitrides, SiC and diamond, and their differences were worse than predicting none (1.04 against 0.54 J/m²). The dipole is unchecked. Where two metals' barriers were calculated to differ by 0.65 eV or more, the measured difference was typically a third of that, so a ranking of metals is the calculation's, and may not hold in real contacts. The 25 electron barriers that were calculated at 0.6 eV or less, with 1.5 eV or more for holes, were 0.5 eV too low on average. About a fifth of the library was added after this comparison: most of its magnets, ordered alloys and semimetals, every crystal of over 24 atoms, and those with Pr, Nd or a noble gas. Eleven electron barriers with those metals, seven of them Cr's, were then 0.77 eV off, or 0.43 without Cr on BN, which was 2.2 eV too low. Three more were stopped unfinished.", "properties": {"electron barrier": {"bar": "missed, with an error in a change of substrate of 0.63 eV, against a bar of 0.40 and 1.31 for predicting no change", "least_change_taken_as_resolved": "0.65 eV"}, "hole barrier": {"bar": "missed, with an error in a change of substrate of 0.80 eV, against a bar of 0.40 and 1.71 for predicting no change", "least_change_taken_as_resolved": "0.8 eV"}}, "failed": {"a barrier's change between two metals on one substrate": "an error of 0.44 eV, against a bar of 0.40 and 0.38 for predicting no change", "work of separation": "an error in a change of 1.04 J/m², against a bar of 0.45 and 0.54 for predicting no change"}}, "known_limit": "Against measurements of liquid metals on crystals with a gap, this method's works of separation did worse than predicting no change. They are those of ideal, clean faces, and can be many times the measured ones, above all on diamond, SiC and nitrides.", "warnings": ["r²SCAN often makes a magnetic metal's moments too large, as it may Fe₃Si's.", "Nothing tests how far the two crystals would react in time, or whether this interface could be grown. Other faces, endings or oxygen contents can give very different values."], "caution": "Some of these results are doubtful; see the notes after them.", "substrate": {"formula": "AgIn5Se8", "space_group": "P-42m", "lattice_lengths_A": [5.809, 5.809, 11.733], "face": "(001)", "cells_in_the_ending": 2, "outer_planes_before_relaxing": "Ag, Se₄ at 1.4 Å, In₄ at 2.9 Å", "on_the_relaxed_bare_face": "each element's outermost atom lies at a depth of 0.0 Å for Ag, 0.1 Å for Se and 1.7 Å for In", "hse06_gap_eV": 1.18, "r2scan_rvv10_gap_without_spin_orbit_coupling_eV": 0.64, "spin_orbit_coupling_included": true, "bare_ionisation_energy_eV": 6.03, "bare_electron_affinity_eV": 4.85}, "film": {"formula": "Fe3Si", "space_group": "Fm-3m", "lattice_lengths_A": [5.609, 5.609, 5.609], "face": "(110)", "cells_in_the_ending": 1, "outer_planes_before_relaxing": "Fe₃Si, Fe₃Si at 2.0 Å", "on_the_relaxed_bare_face": "each element's outermost atom lies at a depth of 0.0 Å for Fe and 0.1 Å for Si", "note": "The lattice lengths are the unstrained crystal's, and the bare levels the strained film's.", "bare_work_function_eV": 4.82}, "fit": "3 cells of Fe₃Si(110) on 2 of AgIn₅Se₈(001), with [001] along [010], in 67.5 Å² and 128 atoms; the film is strained by +3.6% and −2.4% in the plane and −0.7% along its normal", "values": {"electron_barrier_eV": 0.5, "hole_barrier_eV": 0.68, "work_of_separation_J_per_m2": 1.44, "shortest_distance_across_A": 2.3, "interface_dipole_eV": -0.52}, "standard_errors": {}, "definitions": {"electron_barrier_eV": "The substrate's conduction edge less the Fermi level.", "hole_barrier_eV": "The Fermi level less the substrate's valence edge.", "work_of_separation_J_per_m2": "The energy to part the interface into two relaxed slabs, with the film still strained.", "shortest_distance_across_A": "The shortest distance between an atom of the substrate and one of the film.", "interface_dipole_eV": "How far joining raises the film's levels against the substrate's, from where a common vacuum level puts them."}, "search": ["the learned potential PET-MAD, with D3's dispersion, relaxed 32 placings, and has a work of separation of 2.02 J/m² for this one", "AgIn₅Se₈(001) is made neutral by a partly filled outer plane, and ends, before relaxing and in 2 cells of its face, in Ag, Se₄ at 1.4 Å, In₄ at 2.9 Å", "Fe₃Si ends, before relaxing and in one cell of its face, in Fe₃Si, Fe₃Si at 2.0 Å", "the potential has no spin, and was given Cr in place of Fe", "in the search, magnetic Fe₃Si kept its bulk's structure throughout"], "other_endings": [], "bonding": "shortest distance across 2.30 Å (Fe–Se, the film's atom first); contacts within 1.17 times their covalent radii and 0.7 Å of both atoms' shortest: Fe–Se 20.7 per nm² at 2.30–2.81 Å, Fe–Ag 3.0 per nm² at 2.64–2.69 Å, Si–Ag 1.5 per nm² at 2.67 Å, Fe–In 3.0 per nm² at 2.91 Å", "magnetism": ["bulk Fe₃Si is ferromagnetic, with 2.1 to 2.6 µB on Fe and 6.5 µB for each formula unit, which came lowest from 10 collinear starts in VASP's r²SCAN before it was relaxed, by 89 meV for each magnetic atom; longer and non-collinear orders weren't tried, and the real crystal's may differ", "in our DFT code's spheres, which differ from VASP's, its magnetic atoms nearest the interface have 2.2 to 2.9 µB on Fe, against 2.7 to 2.8 µB on Fe at the bare face; inside the slab they have 2.2 to 2.6 µB on Fe", "with spins started as in the bulk, the joined cell has 124.3 µB, and its parts 127.8"], "moments_of_the_structures_atoms_bohr_magnetons": [-0.0, 0.0, -0.0, -0.0, -0.0, 0.0, 0.0, 0.0, 0.0, 0.0, -0.0, 0.0, -0.0, 0.0, 0.0, -0.0, -0.0, -0.0, -0.0, 0.0, 0.0, 0.0, 0.0, -0.0, -0.0, -0.0, -0.0, -0.0, -0.0, -0.0, 0.0, -0.0, 0.0, 0.0, 0.0, 0.0, 0.0, 0.0, 0.0, 0.0, -0.0, 0.0, 0.0, 0.0, 0.0, -0.02, 0.01, 0.01, 0.01, -0.02, -0.0, -0.09, 0.03, 0.05, 0.0, 0.01, 2.86, 2.63, 2.63, -0.1, 2.64, 2.17, 2.18, -0.09, 2.63, 2.17, 2.18, -0.09, 2.64, 2.13, 2.13, -0.09, 2.64, 2.04, 2.01, -0.09, 2.88, 2.16, 2.21, -0.11, 2.86, 2.63, 2.63, -0.11, 2.64, 2.17, 2.17, -0.09, 2.65, 2.2, 2.2, -0.09, 2.66, 2.18, 2.18, -0.08, 2.69, 2.01, 2.01, -0.08, 2.91, 2.43, 2.42, -0.08, 2.85, 2.62, 2.62, -0.11, 2.64, 2.17, 2.17, -0.09, 2.65, 2.15, 2.16, -0.09, 2.64, 2.19, 2.2, -0.09, 2.69, 1.88, 1.87, -0.08, 2.94, 2.27, 2.23, -0.11], "structure": {"cell_A": [[0.0, 5.809, 0.0], [-11.618, 0.0, 0.0], [0.0, 0.0, 48.0]], "symbols": "Ag Se Se Se Se In In In In Se Se Se Se In In Se Se Se Se In In In In Se Se Se Se Ag Ag Se Se Se Se In In In In Se Se Se Se In In Se Se Se Se In In In In Se Se Se Se Ag Fe Fe Fe Si Fe Fe Fe Si Fe Fe Fe Si Fe Fe Fe Si Fe Fe Fe Si Fe Fe Fe Si Fe Fe Fe Si Fe Fe Fe Si Fe Fe Fe Si Fe Fe Fe Si Fe Fe Fe Si Fe Fe Fe Si Fe Fe Fe Si Fe Fe Fe Si Fe Fe Fe Si Fe Fe Fe Si Fe Fe Fe Si Fe Fe Fe Si", "substrate_atoms": 56, "positions_from_the_learned_potential_A": [[-0.0, 0.0, 7.41], [-1.73, 1.73, 7.6], [-4.37, 4.37, 7.54], [-7.25, 1.46, 7.54], [-9.89, 4.08, 7.6], [-11.62, 2.91, 9.15], [-3.01, 5.8, 9.1], [-5.81, 2.91, 9.04], [-8.6, 0.02, 9.1], [-1.34, 4.53, 10.78], [-4.52, 1.35, 10.8], [-7.1, 4.46, 10.8], [-10.28, 1.29, 10.78], [-2.9, 2.9, 12.11], [-8.71, 2.9, 12.11], [-1.31, 1.31, 13.42], [-4.5, 4.5, 13.42], [-7.11, 1.31, 13.42], [-10.31, 4.5, 13.42], [-2.9, 0.0, 15.1], [0.0, 2.9, 15.1], [-8.71, 0.0, 15.1], [-5.81, 2.9, 15.1], [-1.6, 4.21, 16.61], [-4.21, 1.6, 16.61], [-7.41, 4.21, 16.61], [-10.02, 1.6, 16.61], [0.0, 0.0, 17.98], [-5.81, 0.0, 17.98], [-1.6, 1.6, 19.34], [-4.21, 4.21, 19.34], [-7.41, 1.6, 19.34], [-10.02, 4.21, 19.34], [0.0, 2.9, 20.85], [-2.9, 0.0, 20.85], [-5.81, 2.9, 20.85], [-8.71, 0.0, 20.85], [-1.31, 4.5, 22.54], [-4.5, 1.31, 22.54], [-7.11, 4.5, 22.54], [-10.31, 1.31, 22.54], [-2.9, 2.9, 23.84], [-8.71, 2.9, 23.84], [-1.09, 1.63, 25.08], [-4.63, 4.39, 25.06], [-7.4, 1.21, 25.64], [-9.67, 4.54, 25.6], [-2.68, 5.72, 26.48], [-0.47, 4.01, 26.09], [-8.06, 1.06, 28.26], [-5.15, 2.22, 26.47], [-10.96, 1.03, 28.74], [-3.47, 3.92, 28.93], [-7.09, 3.93, 28.85], [-11.55, 3.92, 28.96], [-3.95, 1.07, 28.53], [-3.53, 1.03, 40.59], [-1.59, 2.48, 40.59], [-1.59, 5.39, 40.59], [-3.53, 3.94, 40.59], [-1.59, 3.94, 38.62], [-3.53, 5.39, 38.62], [-3.53, 2.48, 38.62], [-1.59, 1.03, 38.62], [-3.53, 1.03, 36.65], [-1.59, 2.48, 36.65], [-1.59, 5.39, 36.65], [-3.53, 3.94, 36.65], [-1.59, 3.94, 34.69], [-3.53, 5.39, 34.69], [-3.53, 2.48, 34.69], [-1.59, 1.03, 34.69], [-3.53, 1.03, 32.72], [-1.59, 2.48, 32.72], [-1.59, 5.39, 32.72], [-3.53, 3.94, 32.72], [-1.59, 3.94, 30.75], [-3.53, 5.39, 30.75], [-3.53, 2.48, 30.75], [-1.59, 1.03, 30.75], [-7.4, 1.03, 40.59], [-5.46, 2.48, 40.59], [-5.46, 5.39, 40.59], [-7.4, 3.94, 40.59], [-5.46, 3.94, 38.62], [-7.4, 5.39, 38.62], [-7.4, 2.48, 38.62], [-5.46, 1.03, 38.62], [-7.4, 1.03, 36.65], [-5.46, 2.48, 36.65], [-5.46, 5.39, 36.65], [-7.4, 3.94, 36.65], [-5.46, 3.94, 34.69], [-7.4, 5.39, 34.69], [-7.4, 2.48, 34.69], [-5.46, 1.03, 34.69], [-7.4, 1.03, 32.72], [-5.46, 2.48, 32.72], [-5.46, 5.39, 32.72], [-7.4, 3.94, 32.72], [-5.46, 3.94, 30.75], [-7.4, 5.39, 30.75], [-7.4, 2.48, 30.75], [-5.46, 1.03, 30.75], [-11.27, 1.03, 40.59], [-9.34, 2.48, 40.59], [-9.34, 5.39, 40.59], [-11.27, 3.94, 40.59], [-9.34, 3.94, 38.62], [-11.27, 5.39, 38.62], [-11.27, 2.48, 38.62], [-9.34, 1.03, 38.62], [-11.27, 1.03, 36.65], [-9.34, 2.48, 36.65], [-9.34, 5.39, 36.65], [-11.27, 3.94, 36.65], [-9.34, 3.94, 34.69], [-11.27, 5.39, 34.69], [-11.27, 2.48, 34.69], [-9.34, 1.03, 34.69], [-11.27, 1.03, 32.72], [-9.34, 2.48, 32.72], [-9.34, 5.39, 32.72], [-11.27, 3.94, 32.72], [-9.34, 3.94, 30.75], [-11.27, 5.39, 30.75], [-11.27, 2.48, 30.75], [-9.34, 1.03, 30.75]], "relaxed_positions_A": [[-0.0, 0.0, 7.41], [-1.73, 1.73, 7.6], [-4.37, 4.37, 7.54], [-7.25, 1.46, 7.54], [-9.89, 4.08, 7.6], [-11.62, 2.91, 9.15], [-3.01, 5.8, 9.1], [-5.81, 2.91, 9.04], [-8.6, 0.02, 9.1], [-1.34, 4.53, 10.78], [-4.52, 1.35, 10.8], [-7.1, 4.46, 10.8], [-10.28, 1.29, 10.78], [-2.9, 2.9, 12.11], [-8.71, 2.9, 12.11], [-1.31, 1.31, 13.42], [-4.5, 4.5, 13.42], [-7.11, 1.31, 13.42], [-10.31, 4.5, 13.42], [-2.9, 0.0, 15.1], [0.0, 2.9, 15.1], [-8.71, 0.0, 15.1], [-5.81, 2.9, 15.1], [-1.6, 4.21, 16.61], [-4.21, 1.6, 16.61], [-7.41, 4.21, 16.61], [-10.02, 1.6, 16.61], [0.0, 0.0, 17.98], [-5.81, 0.0, 17.98], [-1.6, 1.6, 19.34], [-4.21, 4.21, 19.34], [-7.41, 1.6, 19.34], [-10.02, 4.21, 19.34], [0.0, 2.9, 20.85], [-2.9, 0.0, 20.85], [-5.81, 2.9, 20.85], [-8.71, 0.0, 20.85], [-1.31, 4.5, 22.54], [-4.5, 1.31, 22.54], [-7.11, 4.5, 22.54], [-10.31, 1.31, 22.54], [-2.9, 2.9, 23.84], [-8.71, 2.9, 23.84], [-1.13, 1.6, 25.12], [-4.58, 4.44, 25.09], [-7.36, 1.27, 25.61], [-9.74, 4.6, 25.48], [-2.62, 5.67, 26.57], [-0.43, 3.92, 26.26], [-8.31, 1.02, 28.13], [-5.23, 2.41, 26.64], [-11.01, 1.0, 28.41], [-3.41, 3.9, 28.95], [-7.24, 3.91, 28.72], [-11.23, 3.89, 28.97], [-4.08, 0.97, 28.55], [-3.5, 1.01, 40.54], [-1.57, 2.46, 40.54], [-1.57, 5.36, 40.54], [-3.5, 3.91, 40.54], [-1.57, 3.91, 38.57], [-3.5, 5.36, 38.57], [-3.5, 2.46, 38.57], [-1.57, 1.01, 38.57], [-3.5, 1.01, 36.6], [-1.57, 2.46, 36.6], [-1.57, 5.36, 36.6], [-3.5, 3.91, 36.6], [-1.57, 3.91, 34.67], [-3.5, 5.37, 34.66], [-3.5, 2.46, 34.66], [-1.57, 1.01, 34.65], [-3.49, 1.0, 32.74], [-1.53, 2.5, 32.71], [-1.53, 5.32, 32.72], [-3.49, 3.92, 32.69], [-1.5, 3.91, 30.7], [-3.46, 5.43, 30.74], [-3.47, 2.39, 30.75], [-1.6, 1.0, 30.93], [-7.38, 1.01, 40.54], [-5.44, 2.46, 40.54], [-5.44, 5.36, 40.54], [-7.38, 3.91, 40.54], [-5.44, 3.91, 38.57], [-7.38, 5.36, 38.57], [-7.38, 2.46, 38.57], [-5.44, 1.01, 38.57], [-7.38, 1.01, 36.6], [-5.44, 2.46, 36.6], [-5.44, 5.36, 36.6], [-7.38, 3.91, 36.6], [-5.44, 3.91, 34.66], [-7.37, 5.37, 34.64], [-7.37, 2.46, 34.63], [-5.43, 1.01, 34.63], [-7.36, 1.01, 32.68], [-5.44, 2.5, 32.68], [-5.44, 5.32, 32.68], [-7.36, 3.91, 32.61], [-5.44, 3.91, 30.66], [-7.35, 5.5, 30.54], [-7.36, 2.33, 30.55], [-5.39, 1.01, 30.88], [-11.25, 1.01, 40.54], [-9.31, 2.46, 40.54], [-9.31, 5.36, 40.54], [-11.25, 3.91, 40.54], [-9.31, 3.91, 38.57], [-11.25, 5.36, 38.57], [-11.25, 2.46, 38.57], [-9.31, 1.01, 38.57], [-11.25, 1.01, 36.6], [-9.31, 2.46, 36.6], [-9.31, 5.36, 36.6], [-11.25, 3.91, 36.6], [-9.3, 3.91, 34.67], [-11.24, 5.36, 34.65], [-11.24, 2.46, 34.64], [-9.3, 1.01, 34.63], [-11.23, 1.0, 32.71], [-9.3, 2.52, 32.69], [-9.3, 5.3, 32.69], [-11.22, 3.91, 32.61], [-9.28, 3.91, 30.66], [-11.21, 5.56, 30.57], [-11.21, 2.24, 30.58], [-9.25, 1.0, 30.98]], "largest_force_eV_per_A": 0.038}, "notes_on_the_results": {"warnings": ["AgIn₅Se₈'s bare levels, and so the dipole, are those of its partly filled plane, and may be far from a real surface's. So may the line-up, where the crystals hardly bond.", "The joined cell has rearranged, moving an atom of Se in AgIn₅Se₈ by 3.4 Å, and another search could end elsewhere.", "The crystals have begun to react or mix, and the values include that. These atoms have lost at least half of their shortest bonds to their own crystal, and are bonded to the other: 2 Se of AgIn₅Se₈ (from In to Fe)."]}, "run_times": ["structure search with the learned potential PET-MAD and D3 (128 atoms): 276 s on 16 vCPUs (AMD EPYC).", "r²SCAN+rVV10 potentials and edges of a bulk crystal in our DFT code (14 atoms): 7 s on 16 vCPUs (AMD EPYC).", "HSE06 band edges of a bulk crystal in our DFT code (14 atoms): 17 s on 16 vCPUs (AMD EPYC).", "r²SCAN+rVV10 relaxation of a slab in our DFT code, 4 runs (56 to 128 atoms): 39 to 4,337 s each on 16 vCPUs (AMD EPYC, Intel Xeon).", "r²SCAN+rVV10 single point of a slab in our DFT code (128 atoms): 390 s on 60 vCPUs (AMD EPYC).", "r²SCAN+rVV10 single point of a slab in our DFT code, 2 runs (56 to 72 atoms): 156 to 248 s each on 16 vCPUs (AMD EPYC, Intel Xeon)."]}